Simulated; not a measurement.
{"series": "Wet etching by H₃O⁺ (hydrolysis), with 6 further water molecules: Si–OSiH₃, with OH or F on the centre", "what_changes": "the number of F groups on the centre", "about": "These values are gathered from the members' own records, and the series may have further members that aren't given here. A pair of members is compared in the methods that have both. The methods disagree on it if two put it in opposite orders, each by more than any stated margin, and it's otherwise too close to tell if one is within that margin. Signs are counted likewise. A percentage is null where the mean size is within the margin. Agreement between methods doesn't show that they're right.", "quantities": [{"quantity": "the free-energy barrier at 25 °C, in kJ/mol, as the largest rise from the separate reactants, their complex or an intermediate", "methods_and_checks": ["Each cluster is a free molecule, whose name gives the bond that breaks after a dash, or as atoms 1 and 2 of its SMILES, and one step's rate isn't a film's etch rate. The functionals' values are def2-TZVPD single points by PySCF 2.15.1, in SMD water unless another continuum is named, on B3LYP-D4's structures, which a learned potential proposed, and with B3LYP-D4's vibrations. Any CCSD(T) is Psi4 1.11's DLPNO, with MP2's correction to the basis limit and ωB97M-V's solvation. The separate reactants are the cluster alone, and the etchant with its waters, each at 1 mol/L but for water, which is pure. Every method's barrier is along the path whose top is the lowest found by ωB97M-V, though it may start from a minimum beside that path, and every method's highest free energy is on that same path, which needn't be the lowest by the other methods. These calculations missed their check against measurements. ωB97M-V's barriers are 13 kJ/mol (17%) off on average for molecules in water, and order 49 of 53 clearly different pairs rightly, but its differences are about as far off as the measured ones are large. Against films' etch rates it's 27 kJ/mol (30%) off for Si, Ge and their compounds, and 44 (54%) too low for metals' oxides. It orders only 24 of 35 clear pairs of films rightly, and wrongly makes nitride faster than silica in dilute HF, and Ge slower than Si in H₂O₂.", "H₃O⁺ has to stay beside the bond, and one of its own few waters attacks, so its barrier is probably higher than in a bath. ", "Water's own path also runs in such a bath, so a barrier above water's doesn't mean that this etchant slows the step."], "members": [{"member": "Si(OH)₃–OSiH₃", "note": "Associative.", "PBE0-D3(BJ)": 75.1, "r²SCAN-D4": 67.3, "LC-ωPBE-D3(BJ)": 77.9, "ωB97M-V in C-PCM": 79.4}, {"member": "Si(OH)₂F–OSiH₃", "note": "Associative.", "PBE0-D3(BJ)": 68.4, "r²SCAN-D4": 61.1, "LC-ωPBE-D3(BJ)": 75.8, "ωB97M-V in C-PCM": 83.2}, {"member": "Si(OH)F₂–OSiH₃", "note": "Associative.", "PBE0-D3(BJ)": 60.1, "r²SCAN-D4": 52.3, "LC-ωPBE-D3(BJ)": 67.2, "ωB97M-V in C-PCM": 84.2}, {"member": "SiF₃–OSiH₃", "note": "Associative. Its record lists a doubt.", "PBE0-D3(BJ)": 43.0, "r²SCAN-D4": 38.8, "LC-ωPBE-D3(BJ)": 50.4, "ωB97M-V in C-PCM": 59.4}]}, {"quantity": "the path's highest free energy above the separate reactants at 25 °C, in kJ/mol", "methods_and_checks": ["Each cluster is a free molecule, whose name gives the bond that breaks after a dash, or as atoms 1 and 2 of its SMILES, and one step's rate isn't a film's etch rate. The functionals' values are def2-TZVPD single points by PySCF 2.15.1, in SMD water unless another continuum is named, on B3LYP-D4's structures, which a learned potential proposed, and with B3LYP-D4's vibrations. Any CCSD(T) is Psi4 1.11's DLPNO, with MP2's correction to the basis limit and ωB97M-V's solvation. The separate reactants are the cluster alone, and the etchant with its waters, each at 1 mol/L but for water, which is pure. Every method's barrier is along the path whose top is the lowest found by ωB97M-V, though it may start from a minimum beside that path, and every method's highest free energy is on that same path, which needn't be the lowest by the other methods. These calculations missed their check against measurements. ωB97M-V's barriers are 13 kJ/mol (17%) off on average for molecules in water, and order 49 of 53 clearly different pairs rightly, but its differences are about as far off as the measured ones are large. Against films' etch rates it's 27 kJ/mol (30%) off for Si, Ge and their compounds, and 44 (54%) too low for metals' oxides. It orders only 24 of 35 clear pairs of films rightly, and wrongly makes nitride faster than silica in dilute HF, and Ge slower than Si in H₂O₂.", "H₃O⁺ has to stay beside the bond, and one of its own few waters attacks, so its barrier is probably higher than in a bath. ", "Water's own path also runs in such a bath, so a barrier above water's doesn't mean that this etchant slows the step."], "members": [{"member": "Si(OH)₃–OSiH₃", "PBE0-D3(BJ)": 75.1, "r²SCAN-D4": 67.3, "LC-ωPBE-D3(BJ)": 77.9, "ωB97M-V in C-PCM": 79.4}, {"member": "Si(OH)₂F–OSiH₃", "PBE0-D3(BJ)": 68.4, "r²SCAN-D4": 61.1, "LC-ωPBE-D3(BJ)": 75.8, "ωB97M-V in C-PCM": 83.2}, {"member": "Si(OH)F₂–OSiH₃", "PBE0-D3(BJ)": 60.1, "r²SCAN-D4": 52.3, "LC-ωPBE-D3(BJ)": 67.2, "ωB97M-V in C-PCM": 84.2}, {"member": "SiF₃–OSiH₃", "PBE0-D3(BJ)": 43.0, "r²SCAN-D4": 38.8, "LC-ωPBE-D3(BJ)": 50.4, "ωB97M-V in C-PCM": 59.4}]}]}